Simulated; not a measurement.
{"series": "On bare Cu₂O(111), one Cu atom takes 1 Cl and then 1 of a neutral base", "what_changes": "the ligand", "about": "These values are gathered from the members' own records, and the series may have further members that aren't given here. A pair of members is compared in the methods that have both. The methods disagree on it if two put it in opposite orders, each by more than any stated margin, and it's otherwise too close to tell if one is within that margin. Signs are counted likewise. A percentage is null where the mean size is within the margin. Agreement between methods doesn't show that they're right.", "quantities": [{"quantity": "the energy for the atom to leave with its ligands, in eV", "methods_and_checks": ["A model of a step in thermal atomic layer etching. Materials and reagents are varied systematically, so this pair needn't be a known or workable etch. Each value is the energy of its equation's right side less the left, so a large positive one is a very unfavourable step. What isn't in square brackets is a gas. Each gas is the one written molecule, though some would condense or form dimers, as those of Al and Ga do strongly. Plane-wave PAW DFT, with no zero-point terms. Learned potentials proposed the structures, r²SCAN+rVV10 converged them, and any other method is a single point on those. RPBE has no dispersion term, so can put a state that dispersion binds, as it does a large adsorbed molecule, far too high. This sort of step hasn't been checked against measurements on surfaces. With two or more ligands on the atom, one search alone can miss a far lower form. "], "members": [{"member": "CO", "note": "[Cu with 1 Cl and 1 CO, 1 H] → [vacancy, 1 H] + CuCl(CO). With 1 Cl and 1 CO, 1 of the surface's own O has changed site. That state's energy includes this, on which the methods can differ much. With 1 Cl and 1 CO, the Cu atom has moved 6.5 Å from its site. In the surface with 1 Cl and 1 CO on its Cu atom and 1 H on its O atoms, the gap has all but closed in r²SCAN+rVV10, and the methods can differ much over that. Around the vacancy, 1 of the surface's own O has changed site. That state's energy includes this, on which the methods can differ much. In the surface without its Cu atom and with 1 H in its place, the gap has all but closed in r²SCAN+rVV10, and the methods can differ much over that. In r²SCAN+rVV10 the vacancy can heal by 0.2 eV. RPBE and rev-vdW-DF2 are less sure here. Its own record lists a doubt.", "r²SCAN+rVV10": 2.57, "HSE06-D3(BJ)": 2.87, "rev-vdW-DF2": 2.11, "RPBE": 1.15}, {"member": "NH₃", "note": "[Cu with 1 Cl and 1 NH₃, 1 H] → [vacancy, 1 H] + CuCl(NH₃). With 1 Cl and 1 NH₃, 1 of the surface's own O has changed site. That state's energy includes this, on which the methods can differ much. With 1 Cl and 1 NH₃, the Cu atom has moved 6.5 Å from its site. With 1 Cl and 1 NH₃, a ligand is mainly bonded to a neighbouring Cu atom. In the surface with 1 Cl and 1 NH₃ on its Cu atom and 1 H on its O atoms, the gap has all but closed in r²SCAN+rVV10, and the methods can differ much over that. Around the vacancy, 1 of the surface's own O has changed site. That state's energy includes this, on which the methods can differ much. In the surface without its Cu atom and with 1 H in its place, the gap has all but closed in r²SCAN+rVV10, and the methods can differ much over that. In r²SCAN+rVV10 the vacancy can heal by 0.2 eV. RPBE and rev-vdW-DF2 are less sure here. Its own record lists a doubt.", "r²SCAN+rVV10": 2.72, "HSE06-D3(BJ)": 2.97, "rev-vdW-DF2": 2.28, "RPBE": 1.34}, {"member": "PMe₃", "note": "[Cu with 1 Cl and 1 PMe₃, 1 H] → [vacancy, 1 H] + CuCl(PMe₃). With 1 Cl and 1 PMe₃, 1 of the surface's own O has changed site. That state's energy includes this, on which the methods can differ much. With 1 Cl and 1 PMe₃, the Cu atom has moved 6.6 Å from its site. In the surface with 1 Cl and 1 PMe₃ on its Cu atom and 1 H on its O atoms, the gap has all but closed in r²SCAN+rVV10, and the methods can differ much over that. Around the vacancy, 1 of the surface's own O has changed site. That state's energy includes this, on which the methods can differ much. In the surface without its Cu atom and with 1 H in its place, the gap has all but closed in r²SCAN+rVV10, and the methods can differ much over that. By a learned potential, the surface with 1 Cl and 1 PMe₃ on its Cu atom and 1 H on its O atoms is metastable by about 0.4 eV. In r²SCAN+rVV10 the vacancy can heal by 0.2 eV. RPBE and rev-vdW-DF2 are less sure here. Its own record lists a doubt.", "r²SCAN+rVV10": 2.94, "HSE06-D3(BJ)": 3.36, "rev-vdW-DF2": 2.45}, {"member": "TMEDA", "note": "[Cu with 1 Cl and 1 TMEDA, 1 H] → [vacancy, 1 H] + CuCl(TMEDA). In r²SCAN+rVV10 another spin of the surface lies within 0.3 eV, which the other methods didn't calculate and may prefer. With 1 Cl and 1 TMEDA, 1 of the surface's own O has changed site. That state's energy includes this, on which the methods can differ much. With 1 Cl and 1 TMEDA, the Cu atom has moved 6.2 Å from its site, and is already partly removed. With 1 Cl and 1 TMEDA, a ligand is mainly bonded to a neighbouring Cu atom. In the surface with 1 Cl and 1 TMEDA on its Cu atom and 1 H on its O atoms, the gap has all but closed in r²SCAN+rVV10, and the methods can differ much over that. Around the vacancy, 1 of the surface's own O has changed site. That state's energy includes this, on which the methods can differ much. In the surface without its Cu atom and with 1 H in its place, the gap has all but closed in r²SCAN+rVV10, and the methods can differ much over that. In r²SCAN+rVV10 the vacancy can heal by 0.2 eV. HSE06-D3(BJ), RPBE and rev-vdW-DF2 are less sure here. Its own record lists a doubt.", "r²SCAN+rVV10": 3.26, "HSE06-D3(BJ)": 3.35, "rev-vdW-DF2": 2.77, "RPBE": 1.06}, {"member": "py", "note": "[Cu with 1 Cl and 1 py, 1 H] → [vacancy, 1 H] + CuCl(py). With 1 Cl and 1 py, 1 of the surface's own O has changed site. That state's energy includes this, on which the methods can differ much. With 1 Cl and 1 py, the Cu atom has moved 6.5 Å from its site. With 1 Cl and 1 py, a ligand is mainly bonded to a neighbouring Cu atom. In the surface with 1 Cl and 1 py on its Cu atom and 1 H on its O atoms, the gap has all but closed in r²SCAN+rVV10, and the methods can differ much over that. Around the vacancy, 1 of the surface's own O has changed site. That state's energy includes this, on which the methods can differ much. In the surface without its Cu atom and with 1 H in its place, the gap has all but closed in r²SCAN+rVV10, and the methods can differ much over that. In r²SCAN+rVV10 the vacancy can heal by 0.2 eV. HSE06-D3(BJ), RPBE, rev-vdW-DF2 and r²SCAN+rVV10 on a finer k-mesh are less sure here. Its own record lists a doubt.", "r²SCAN+rVV10": 3.38, "HSE06-D3(BJ)": 3.69, "rev-vdW-DF2": 2.76, "RPBE": 0.99}]}, {"quantity": "the energy of the whole removal from this site, in eV", "methods_and_checks": ["A model of a step in thermal atomic layer etching. Materials and reagents are varied systematically, so this pair needn't be a known or workable etch. Each value is the energy of its equation's right side less the left, so a large positive one is a very unfavourable step. What isn't in square brackets is a gas. Each gas is the one written molecule, though some would condense or form dimers, as those of Al and Ga do strongly. Plane-wave PAW DFT, with no zero-point terms. Learned potentials proposed the structures, r²SCAN+rVV10 converged them, and any other method is a single point on those. RPBE has no dispersion term, so can put a state that dispersion binds, as it does a large adsorbed molecule, far too high. This sort of step hasn't been checked against measurements on surfaces. With two or more ligands on the atom, one search alone can miss a far lower form. "], "members": [{"member": "CO", "note": "[surface] + HCl + CO → [vacancy, 1 H] + CuCl(CO). Around the vacancy, 1 of the surface's own O has changed site. That state's energy includes this, on which the methods can differ much. In the surface without its Cu atom and with 1 H in its place, the gap has all but closed in r²SCAN+rVV10, and the methods can differ much over that. In r²SCAN+rVV10 the vacancy can heal by 0.2 eV. RPBE and rev-vdW-DF2 are less sure here. Its own record lists a doubt.", "r²SCAN+rVV10": -0.68, "HSE06-D3(BJ)": 0.44, "rev-vdW-DF2": -0.76, "RPBE": -1.2}, {"member": "NH₃", "note": "No reliable value was found."}, {"member": "PMe₃", "note": "[surface] + HCl + PMe₃ → [vacancy, 1 H] + CuCl(PMe₃). Around the vacancy, 1 of the surface's own O has changed site. That state's energy includes this, on which the methods can differ much. In the surface without its Cu atom and with 1 H in its place, the gap has all but closed in r²SCAN+rVV10, and the methods can differ much over that. In r²SCAN+rVV10 the vacancy can heal by 0.2 eV. RPBE and rev-vdW-DF2 are less sure here. Its own record lists a doubt.", "r²SCAN+rVV10": -1.01, "HSE06-D3(BJ)": -0.06, "rev-vdW-DF2": -1.02, "RPBE": -1.4}, {"member": "TMEDA", "note": "[surface] + HCl + TMEDA → [vacancy, 1 H] + CuCl(TMEDA). Around the vacancy, 1 of the surface's own O has changed site. That state's energy includes this, on which the methods can differ much. In the surface without its Cu atom and with 1 H in its place, the gap has all but closed in r²SCAN+rVV10, and the methods can differ much over that. In r²SCAN+rVV10 the vacancy can heal by 0.2 eV. RPBE and rev-vdW-DF2 are less sure here. Its own record lists a doubt.", "r²SCAN+rVV10": -0.71, "HSE06-D3(BJ)": 0.23, "rev-vdW-DF2": -0.72, "RPBE": -0.79}, {"member": "py", "note": "[surface] + HCl + pyridine → [vacancy, 1 H] + CuCl(py). Around the vacancy, 1 of the surface's own O has changed site. That state's energy includes this, on which the methods can differ much. In the surface without its Cu atom and with 1 H in its place, the gap has all but closed in r²SCAN+rVV10, and the methods can differ much over that. In r²SCAN+rVV10 the vacancy can heal by 0.2 eV. RPBE, rev-vdW-DF2 and r²SCAN+rVV10 on a finer k-mesh are less sure here. Its own record lists a doubt.", "r²SCAN+rVV10": -0.62, "HSE06-D3(BJ)": 0.33, "rev-vdW-DF2": -0.73, "RPBE": -1.03}], "agreement": {"margin": 0.03, "all methods but RPBE": {"on_each_member's_sign": {"agree": 1, "disagree": 3}, "on_each_pair's_order": {"agree": 3, "disagree": 2, "too_close_to_tell": 1}}, "all methods": {"on_each_member's_sign": {"agree": 1, "disagree": 3}, "on_each_pair's_order": {"agree": 3, "disagree": 3}}, "HSE06-D3(BJ) against r²SCAN+rVV10": {"on_each_member's_sign": {"agree": 1, "disagree": 3}, "on_each_pair's_order": {"agree": 4, "disagree": 1, "too_close_to_tell": 1}, "mean_difference": 0.99, "mean_absolute_difference_as_percent_of_the_mean_size": 131.1, "mean_absolute_difference_in_changes_between_members_as_percent_of_their_mean_size": 45.0}, "rev-vdW-DF2 against r²SCAN+rVV10": {"on_each_member's_sign": {"agree": 4, "disagree": 0}, "on_each_pair's_order": {"agree": 3, "disagree": 0, "too_close_to_tell": 3}, "mean_difference": -0.0525, "mean_absolute_difference_as_percent_of_the_mean_size": 7.0, "mean_absolute_difference_in_changes_between_members_as_percent_of_their_mean_size": 30.8}, "RPBE against r²SCAN+rVV10": {"on_each_member's_sign": {"agree": 4, "disagree": 0}, "on_each_pair's_order": {"agree": 4, "disagree": 1, "too_close_to_tell": 1}, "mean_difference": -0.35, "mean_absolute_difference_as_percent_of_the_mean_size": 46.4, "mean_absolute_difference_in_changes_between_members_as_percent_of_their_mean_size": 111.7}}}, {"quantity": "the energy of the whole removal from the bulk crystal, in eV", "methods_and_checks": ["A model of a step in thermal atomic layer etching. Materials and reagents are varied systematically, so this pair needn't be a known or workable etch. Each value is the energy of its equation's right side less the left, so a large positive one is a very unfavourable step. What isn't in square brackets is a gas. Each gas is the one written molecule, though some would condense or form dimers, as those of Al and Ga do strongly. Plane-wave PAW DFT, with no zero-point terms. Learned potentials proposed the structures, r²SCAN+rVV10 converged them, and any other method is a single point on those. RPBE has no dispersion term, so can put a state that dispersion binds, as it does a large adsorbed molecule, far too high. This sort of step hasn't been checked against measurements on surfaces. With two or more ligands on the atom, one search alone can miss a far lower form. "], "members": [{"member": "CO", "note": "[Cu's share of the crystal] + HCl + CO → CuCl(CO) + 0.5 H₂O. Its own record lists a doubt.", "r²SCAN+rVV10": -0.4, "HSE06-D3(BJ)": -0.26, "rev-vdW-DF2": -0.56}, {"member": "NH₃", "note": "[Cu's share of the crystal] + HCl + NH₃ → CuCl(NH₃) + 0.5 H₂O. Its own record lists a doubt.", "r²SCAN+rVV10": -0.14, "HSE06-D3(BJ)": -0.27, "rev-vdW-DF2": -0.34, "RPBE": -0.75}, {"member": "PMe₃", "note": "[Cu's share of the crystal] + HCl + PMe₃ → CuCl(PMe₃) + 0.5 H₂O. Its own record lists a doubt.", "r²SCAN+rVV10": -0.72, "HSE06-D3(BJ)": -0.76, "rev-vdW-DF2": -0.82, "RPBE": -1.23}, {"member": "TMEDA", "note": "[Cu's share of the crystal] + HCl + TMEDA → CuCl(TMEDA) + 0.5 H₂O. Its own record lists a doubt.", "r²SCAN+rVV10": -0.43, "HSE06-D3(BJ)": -0.47, "rev-vdW-DF2": -0.52, "RPBE": -0.62}, {"member": "py", "note": "[Cu's share of the crystal] + HCl + pyridine → CuCl(py) + 0.5 H₂O. Its own record lists a doubt.", "r²SCAN+rVV10": -0.33, "HSE06-D3(BJ)": -0.37, "rev-vdW-DF2": -0.53, "RPBE": -0.87}]}]}